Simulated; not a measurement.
{"formula": "Sm2(CN2)NCl", "space_group": "Cmmm", "property": "orbital make-up of the electronic states", "method": {"name": "r²SCAN, with Löwdin's projections of the states", "program": "our DFT code", "known_error": "In our tests on 61 crystals, our DFT code and VASP agreed within 0.05 eV on a centre and 1 point on a share nine times in ten, but another choice of orbitals often changes a share by 10 to 60% of itself, and typically moves a centre by 0.1 eV, or by 0.3 for an early metal's d and 0.7 for a metal's p."}, "notes": ["Our DFT code projects the states on free atoms' orbitals, made orthogonal by Löwdin's method, and our own script averages over energy, so counts and shares are approximate.", "A shell's centre is the mean energy of the middle 80% of its filled states, over all its element's atoms, and its marks are the means around their 10% and 90% points. Its count includes its share of the bonds, so a formally empty shell has one too.", "What a shell has below the lowest energy that is counted, as in the 2s bands of N, O and F, is left out, so its count can be short.", "Energies are from the valence-band top, and states are counted down to −12 eV. A shell may have gaps between its marks, so its centre is a mean and needn't be a level. Weight in a distant band can pull a mark far out, and the centre too.", "The shares of the highest filled and the lowest empty state are means over any states that are degenerate with them. Those within 0.3 eV can differ, since a flatter band nearby can outweigh that state.", "The rest of the states lies in shells that aren't named, such as most elements' outer s, or in no orbital, as between the atoms. Most metals' empty p shells aren't projected on, so their neighbours' counts and shares take in part of that weight.", "The d shell of Sm is wide enough to take in part of the neighbours' states, so its weight in the filled states can be too high.", "The remaining notes are on the crystal's structure and ground state.", "Sm is calculated as trivalent, with its 4f electrons held in the core, so their moment and levels are left out. Its PAW file is pslibrary's, regenerated with an added f projector that was set by agreement with VASP.", "Sm's empty 4f level may really lie below the conduction band, and narrow the gap.", "The gap in r²SCAN is usually too narrow, unless a real 4f level lies inside it."], "structure": {"cell": {"a": 9.321, "b": 13.141, "c": 3.793}, "sites": [["Sm", "4g", 0.2124, 0, 0], ["Sm", "4j", 0, 0.3648, 0.5], ["C", "4e", 0.25, 0.25, 0], ["N", "4h", 0.3437, 0, 0.5], ["N", "8p", 0.1703, 0.324, 0], ["Cl", "4j", 0, 0.1229, 0.5]], "relaxed_in": "r²SCAN", "starting_structure": "a guess, made by putting other elements into another crystal's structure, and relaxing or resizing it with learned potentials"}, "values": {"filled_shells": {"Sm 5d": {"electrons_per_atom": 1.5, "centre_eV": -3.2, "lower_mark_eV": -8.0, "upper_mark_eV": -1.1}, "C 2p": {"electrons_per_atom": 1.9, "centre_eV": -6.17, "lower_mark_eV": -6.5, "upper_mark_eV": -5.2}, "N 2p": {"electrons_per_atom": 3.9, "centre_eV": -3.4, "lower_mark_eV": -6.8, "upper_mark_eV": -1.0}, "Cl 3p": {"electrons_per_atom": 5.5, "centre_eV": -4.11, "lower_mark_eV": -5.0, "upper_mark_eV": -3.3}}, "shares_within_0.3_eV_of_the_valence_band_top_percent": {"N 2p": 84, "Sm 5d": 12, "C 2p": 1, "the rest": 4}, "shares_within_0.3_eV_of_the_conduction_band_bottom_percent": {"Sm 5d": 77, "N 2p": 7, "C 2p": 7, "Cl 3p": 2, "the rest": 8}, "shares_of_the_highest_filled_state_percent": {"N 2p": 88, "Sm 5d": 8, "the rest": 4}, "shares_of_the_lowest_empty_state_percent": {"Sm 5d": 77, "C 2p": 9, "N 2p": 4, "Cl 3p": 1, "the rest": 9}}, "ground_state": {"method": "r²SCAN", "program": "our DFT code", "energy_above_hull_meV_per_atom": 0, "magnetic_order_without_4f_moments": "none"}, "run_times": {"this_property": ["Our DFT code, r²SCAN single point with density of states (14 atoms, 112 k-points, 960-point k-mesh for the density of states): 24 s on 16 vCPUs (Intel Xeon)."]}}